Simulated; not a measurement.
{"formula": "GdFe2AsN", "space_group": "Cmcm", "property": "plasma frequency and Fermi velocity", "method": {"name": "r²SCAN", "program": "The DFT code and BoltzTraP2 26.3.1", "known_error": "In our tests on 28 metals, its plasma frequencies missed the measured ones by 13% in the median and were mostly too high, most of all in the magnets Fe and FeSn, at 1.7 and 2.6 times the measured."}, "notes": ["BoltzTraP2 interpolated the bands from 523 irreducible k-points. The sums over the Fermi surface are at 300 K, without spin–orbit coupling, averaged over magnetic domains. The plasma frequency is Drude's, unscreened. All electrons are taken to have one mean free path λ, which isn't calculated. Correlations that make electrons heavier are left out.", "These are the figures of the magnetic order that is given, and can change much with that order.", "The remaining notes are on the crystal's structure and ground state.", "r²SCAN can give a metal moments that are too large, or that the real one lacks, and can choose the wrong order."], "caution": "Some of these results are doubtful; see the notes after them.", "values": {"plasma_frequency_eV": 1.42, "rms_fermi_velocity_1e5_m_per_s": 2.03, "resistivity_times_mean_free_path_1e-16_ohm_m2": 53.3, "lowest_plasma_frequency_eV": 1.09, "highest_plasma_frequency_eV": 1.83, "resistivity_times_mean_free_path_along_best_axis_1e-16_ohm_m2": 36.1, "resistivity_times_mean_free_path_along_worst_axis_1e-16_ohm_m2": 78.9}, "structure": {"cell": {"a": 3.578, "b": 11.017, "c": 7.257}, "sites": [["Gd", "4c", 0, 0.4643, 0.25], ["Fe", "8f", 0, 0.1687, 0.0447], ["As", "4c", 0, 0.7346, 0.25], ["N", "4a", 0, 0, 0]], "relaxed_in": "r²SCAN", "starting_structure": "a guess, made by putting other elements into another crystal's structure, and relaxing or resizing it with learned potentials"}, "ground_state": {"method": "r²SCAN", "program": "dft", "energy_above_hull_meV_per_atom": 1, "magnetic_order": "antiferromagnetic"}, "notes_on_the_results": {"notes": ["The plasma frequency is 1.83 eV along a, 1.22 along b and 1.09 along c, with a root mean square of 1.42. On their own k-mesh, these sums have 0.27 states per eV and atom at the Fermi level.", "The resistivity times λ is 36.1 × 10⁻¹⁶ Ω m² along a, 62.8 along b and 78.9 along c, with a harmonic mean of 53.3.", "In this method it has few carriers, whose number rests on a slight overlap of the bands, so these figures are only rough."]}, "run_times": {"this_property": ["r²SCAN single point with band energies, 5 runs (20 atoms, 300 k-points, spin-polarised): from 85 s (bands at 80 k-points) to 4.9 min (bands at 320 k-points) on 16 vCPUs (Intel Xeon), summing to 16 min.", "BoltzTraP2, band interpolation and Boltzmann transport, 3 runs (20 atoms, 12 bands): from 3 s (80 irreducible k-points) to 5 s (523 irreducible k-points) on 4 vCPUs (Intel Xeon), summing to 12 s.", "Together these used 4.2 vCPU-hours."]}}